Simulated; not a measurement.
{"subject": "Diffusion of C along the coincidence interface of Ru(0001) with N-terminated WC-type TaN(0001)", "series": ["Solutes and the host's own atoms diffusing along the coincidence interface of Ru(0001) with N-terminated WC-type TaN(0001), in which the moving element changes", "Diffusion of C along interfaces of Ru (hcp), in which the liner or cap changes"], "method": "Plane-wave PAW r²SCAN, at a cutoff of 510 eV, with no spin–orbit coupling, zero-point energy, tunnelling or entropy. The periodic cell has 187 sites and one defect, 10.8 Å from its images. Its size is fixed, as are the atoms at its second interface, 12.3 Å away through the Ru and 10.0 Å on the other side. The perfect crystal's cell has 96 sites, and meshes that are about as dense. A learned potential proposed the defect's forms and the hops between them, some of several atoms at once, from 4.5 Å into the Ru, where heights are negative, to 1.0 Å beyond the interface. The guest wasn't tried on the sites of the TaN or inside that, where it may lie lower. An optimiser of ours then relaxed on r²SCAN's forces the forms that might be lowest, and the forms and saddles of the lowest routes, aiming at 0.03 eV/Å, on 4 k-points and with a Gaussian smearing of 0.25 eV. Those runs had no spin. Hops in which atoms pass from site to site in a ring round the cell were left out. Each relaxed hop was traced from end to end, in steps that move no atom by more than about 1 Å, so a short one may have no points but its ends and its top. No frequencies were calculated. Each energy is a single point on 25 k-points, with a search for lower electronic states, extrapolated from a smearing of 0.15 eV. There the program solves a few k-points and interpolates to the rest, and the search's trials take a coarser mesh. The other methods are such single points on r²SCAN's deciding structures, on 25 k-points, scaled to their own volume of Ru: PBEsol (480 eV, lengths × 0.9954) and RPBE (480 eV, lengths × 1.0116). Lengths, charges and moments are r²SCAN's. A route is a chain of hops that carries C on without end, at least partly along the named direction, and its migration barrier is its highest point over that defect's lowest form. Each activation energy counts from the lowest state in its own cell, so where the interface binds the mover it can have a higher one than the crystal and still carry more. An activation energy adds the cost of forming that defect from the lowest state of C in the same cell, with the host's atoms taken from or given to the perfect crystal. C was made to travel only as an interstitial.", "known_errors": "In random cases without a gap, a second search, twice as hard and on another potential, changed the easiest direction's value by 0.03 eV on average (2% of the mean value), and by over 0.1 eV in 4 of 32, and the other direction's by 0.02 eV on average (1% of the mean value), and by over 0.1 eV in 3 of 32. In tests, mostly of metals' grain boundaries, a new search in a cell of about twice the area changed the easiest direction's value by 0.15 eV on average (8% of the mean value), and by over 0.1 eV in 7 of 12, and the other direction's by 0.13 eV on average (6% of the mean value), and by over 0.1 eV in 3 of 11. One ordered boundary or interface at 0 K isn't a real one, which is more disordered and has many routes.", "lab_check": "This sort missed its lab check, of activation energies along wires' interfaces. Differences between liners or caps were off by 0.39 eV, or 128% of their measured size. Real liners and caps are often amorphous, and ours are crystals.", "clean_interface": {"method": "r²SCAN", "surface_cells_of_wire_and_partner": [16, 13], "angle_between_their_shortest_lattice_vectors_deg": 13.9, "wire_strain_percent": 0, "partner_principal_strains_percent": [2.2, 2.2], "wire_thickness_A": 12.3, "partner_thickness_A": 10.0, "wire_atoms_in_a_full_layer": 16, "wire_atoms_added_at_the_interface": 0, "wires_outer_layers": [{"atoms": 16, "spacing_from_the_partners_first_layer_A": 1.81}], "pairs_across_the_interface": {"Ru-N": {"shortest_A": 1.97, "within_2.6_A": {"pairs_per_nm2": 18.7, "mean_A": 2.11}}, "Ru-Ta": {"shortest_A": 2.98, "within_3.79_A": {"pairs_per_nm2": 35.5, "mean_A": 3.43}}}, "work_of_separation_J_m2": 3.05, "work_of_parting_one_layer_within_the_wire_J_m2": 5.81, "found_by": "learned potentials' searches over translations and the number of the wire's atoms, with the lowest forms relaxed in r²SCAN. The orientation and termination were chosen, and the interface was kept sharp."}, "in_the_perfect_crystal": [{"defect": "C on a site", "searched": {"PET-MAD": {"starts": 5, "forms": 1}, "r²SCAN": {"forms": 1}}, "forms": [{"form": "A", "C": {"neighbours_A": {"Ru": [1.97, 1.97, 1.98, 1.98, 2.21]}, "next_atom_beyond_those_A": 3.15, "Voronoi_volume_A3": 11.5, "from_the_nearest_Ru_site_A": 1.59, "Bader_charge_e": -0.76}, "over_the_lowest_form_eV": {"r²SCAN": 0.0}}], "lowest_form_over_the_lowest_state_of_C_here_eV": {"r²SCAN": 1.9, "PBEsol": 2.12, "RPBE": 1.84}}, {"defect": "C as an interstitial", "searched": {"PET-MAD": {"starts": 23, "forms": 2, "paths": 15}, "r²SCAN": {"forms": 1, "paths": 1, "further_tops_looked_at": 1}}, "forms": [{"form": "A", "C": {"neighbours_A": {"Ru": [2.0, 2.0, 2.0, 2.0, 2.0, 2.0]}, "next_atom_beyond_those_A": 3.34, "Voronoi_volume_A3": 8.0, "Bader_charge_e": -0.9}, "over_the_lowest_form_eV": {"r²SCAN": 0.0}}], "lowest_form_over_the_lowest_state_of_C_here_eV": {"r²SCAN": 0.0, "PBEsol": 0.0, "RPBE": 0.0}, "main_hops": [{"hop": 1, "between_forms": ["A", "A"], "atoms_that_move_A": [["C", 2.13]], "C_at_the_top": {"neighbours_A": {"Ru": [1.83, 1.83, 1.83]}, "next_atom_beyond_those_A": 2.65, "Voronoi_volume_A3": 9.3, "Bader_charge_e": -0.63}, "top_over_its_two_ends_eV": {"r²SCAN": [1.46, 1.46]}, "top_over_the_lowest_form_eV": {"r²SCAN": 1.46}}], "lowest_route_in_any_direction": {"hops_in_a_repeat": 2, "repeat_A": 4.26, "highest_hop": 1, "migration_barrier_eV": {"r²SCAN": 1.46, "PBEsol": 1.58, "RPBE": 1.39}}}], "at_the_interface": [{"defect": "C on a site", "searched": {"PET-MAD": {"starts": 28, "forms": 14}, "r²SCAN": {"forms": 2}}, "forms": [{"form": "A", "C": {"height_A": -1.72, "neighbours_A": {"Ru": [1.93, 1.96, 1.97, 2.05, 2.11]}, "next_atom_beyond_those_A": 2.94, "Voronoi_volume_A3": 11.0, "from_the_nearest_Ru_site_A": 1.78, "Bader_charge_e": -0.74}, "over_the_lowest_form_eV": {"r²SCAN": 0.0}}]}, {"defect": "C as an interstitial", "searched": {"PET-MAD": {"starts": 167, "forms": 44, "paths": 227}, "r²SCAN": {"forms": 8, "paths": 9, "further_tops_looked_at": 5}}, "forms": [{"form": "A", "C": {"height_A": -1.72, "neighbours_A": {"Ru": [1.96, 1.96, 1.96, 2.06, 2.06, 2.06]}, "next_atom_beyond_those_A": 3.14, "Voronoi_volume_A3": 8.2, "Bader_charge_e": -0.84}, "over_the_lowest_form_eV": {"r²SCAN": 0.0}}, {"form": "B", "C": {"height_A": -1.74, "neighbours_A": {"Ru": [1.95, 1.95, 1.97, 2.06, 2.06, 2.07]}, "next_atom_beyond_those_A": 2.9, "Voronoi_volume_A3": 8.1, "Bader_charge_e": -0.86}, "over_the_lowest_form_eV": {"r²SCAN": 0.26}}, {"form": "C", "C": {"height_A": -1.74, "neighbours_A": {"Ru": [1.94, 1.97, 1.98, 2.02, 2.05, 2.14]}, "next_atom_beyond_those_A": 3.03, "Voronoi_volume_A3": 8.2, "Bader_charge_e": -0.85}, "over_the_lowest_form_eV": {"r²SCAN": 0.35}}, {"form": "D", "C": {"height_A": -1.72, "neighbours_A": {"Ru": [1.95, 1.98, 1.98, 2.03, 2.07, 2.08]}, "next_atom_beyond_those_A": 2.72, "Voronoi_volume_A3": 8.1, "Bader_charge_e": -0.87}, "over_the_lowest_form_eV": {"r²SCAN": 0.45}}, {"form": "E", "C": {"height_A": -1.72, "neighbours_A": {"Ru": [1.95, 1.98, 1.98, 2.03, 2.07, 2.08]}, "next_atom_beyond_those_A": 2.72, "Voronoi_volume_A3": 8.1, "Bader_charge_e": -0.87}, "over_the_lowest_form_eV": {"r²SCAN": 0.45}}, {"form": "F", "C": {"height_A": -2.02, "neighbours_A": {"Ru": [1.88, 1.92, 1.94, 1.94]}, "next_atom_beyond_those_A": 2.87, "Voronoi_volume_A3": 9.8, "Bader_charge_e": -0.64}, "atoms_between_sites": ["C", "Ru"], "host_atoms_well_off_their_sites": 1, "over_the_lowest_form_eV": {"r²SCAN": 0.84}}, {"form": "G", "C": {"height_A": -2.12, "neighbours_A": {"Ru": [1.85, 1.89, 1.93, 1.94]}, "next_atom_beyond_those_A": 2.87, "Voronoi_volume_A3": 9.7, "Bader_charge_e": -0.64}, "over_the_lowest_form_eV": {"r²SCAN": 1.27}}], "lowest_form_over_the_lowest_state_of_C_here_eV": {"r²SCAN": 0.0, "PBEsol": 0.0, "RPBE": 0.0}, "main_hops": [{"hop": 1, "between_forms": ["G", "B"], "atoms_that_move_A": [["C", 1.64]], "C_at_the_top": {"height_A": -2.01, "neighbours_A": {"Ru": [1.82, 1.87, 1.91]}, "next_atom_beyond_those_A": 2.26, "Voronoi_volume_A3": 9.3, "Bader_charge_e": -0.68}, "top_over_its_two_ends_eV": {"r²SCAN": [0.18, 1.19]}, "top_over_the_lowest_form_eV": {"r²SCAN": 1.45}}, {"hop": 2, "between_forms": ["F", "E"], "atoms_that_move_A": [["C", 1.5]], "C_at_the_top": {"height_A": -1.85, "neighbours_A": {"Ru": [1.88, 1.91, 1.93]}, "next_atom_beyond_those_A": 2.21, "Voronoi_volume_A3": 9.3, "Bader_charge_e": -0.72}, "top_over_its_two_ends_eV": {"r²SCAN": [0.61, 1.0]}, "top_over_the_lowest_form_eV": {"r²SCAN": 1.45}}, {"hop": 3, "between_forms": ["B", "C"], "atoms_that_move_A": [["C", 2.75]], "C_at_the_top": {"height_A": -1.57, "neighbours_A": {"Ru": [1.84, 1.85, 1.89]}, "next_atom_beyond_those_A": 2.33, "Voronoi_volume_A3": 9.4, "Bader_charge_e": -0.67}, "top_over_its_two_ends_eV": {"r²SCAN": [1.23, 1.14]}, "top_over_the_lowest_form_eV": {"r²SCAN": 1.49}}, {"hop": 4, "between_forms": ["G", "D"], "atoms_that_move_A": [["C", 1.64]], "C_at_the_top": {"height_A": -1.95, "neighbours_A": {"Ru": [1.84, 1.86, 1.93]}, "next_atom_beyond_those_A": 2.32, "Voronoi_volume_A3": 9.2, "Bader_charge_e": -0.7}, "top_over_its_two_ends_eV": {"r²SCAN": [0.33, 1.14]}, "top_over_the_lowest_form_eV": {"r²SCAN": 1.59}}], "lowest_route_along_[2-1-10]": {"hops_in_a_repeat": 11, "repeat_A": {"[2-1-10]": 10.82, "[01-10]": 0.0}, "highest_hop": 4, "migration_barrier_eV": {"r²SCAN": 1.59, "PBEsol": 1.65, "RPBE": 1.44}}, "lowest_route_along_[01-10]": {"hops_in_a_repeat": 11, "repeat_A": {"[2-1-10]": 5.41, "[01-10]": 9.37}, "highest_hop": 4, "migration_barrier_eV": {"r²SCAN": 1.59, "PBEsol": 1.65, "RPBE": 1.44}}}], "result": {"in the perfect crystal": {"carried_in_r²SCAN_by": "C as an interstitial", "activation_energy_eV": {"r²SCAN": 1.46, "PBEsol": 1.58, "RPBE": 1.39}}, "along [2-1-10]": {"carried_in_r²SCAN_by": "C as an interstitial", "activation_energy_eV": {"r²SCAN": 1.59, "PBEsol": 1.65, "RPBE": 1.44}}, "along [01-10]": {"carried_in_r²SCAN_by": "C as an interstitial", "activation_energy_eV": {"r²SCAN": 1.59, "PBEsol": 1.65, "RPBE": 1.44}}, "segregation_energy_eV_negative_if_bound": {"r²SCAN": -0.62, "PBEsol": -0.6, "RPBE": -0.53}, "easiest_top_over_the_lowest_state_in_the_perfect_crystal_eV": {"r²SCAN": 0.97, "PBEsol": 1.05, "RPBE": 0.9}, "easiest_direction_less_the_perfect_crystal_eV": {"r²SCAN": 0.14, "PBEsol": 0.07, "RPBE": 0.04}, "agreement": "In r²SCAN and PBEsol the activation energy is higher along the interface. In RPBE the difference is within 0.05 eV of zero. They span 0.10 eV, or 71% of the largest.", "with_the_segregation_energy_counted": {"about": "That difference plus the segregation energy is the change in the activation energy of the flux of C, while it's dilute and in equilibrium with the perfect crystal. A strongly bound one soon fills its sites, and then gains less.", "easiest_direction_less_the_perfect_crystal_eV": {"r²SCAN": -0.49, "PBEsol": -0.53, "RPBE": -0.49}, "agreement": "The methods agree on the sign. In r²SCAN, PBEsol and RPBE that flux has a lower activation energy along the interface. They span 0.04 eV, or 8% of the largest."}, "log10_rates": {"about": "The common logarithm of (kT/h) exp(−E/kT), per second, with that activation energy as E. The prefactor is assumed, and entropies and correlation are left out, so it may be off by a few powers of ten.", "at_100_C": {"easiest direction": {"r²SCAN": -8.6, "PBEsol": -9.4, "RPBE": -6.6, "spread": 2.8}, "perfect crystal": {"r²SCAN": -6.8, "PBEsol": -8.4, "RPBE": -5.9, "spread": 2.5}}, "at_400_C": {"easiest direction": {"r²SCAN": 1.2, "PBEsol": 0.8, "RPBE": 2.4, "spread": 1.6}, "perfect crystal": {"r²SCAN": 2.2, "PBEsol": 1.3, "RPBE": 2.7, "spread": 1.4}}}}, "structures": {"of": "C as an interstitial, at the interface, relaxed in r²SCAN", "cell_A": [[10.8172, 0.0, 0.0], [-5.4086, 9.368, 0.0], [-5.4086, 3.1227, 22.3276]], "interface_at_z_A": 11.16, "symbols": "Ru Ru Ru Ru Ru Ru Ru Ru Ru Ru Ru Ru Ru Ru Ru Ru Ta Ta Ta Ta Ta Ta Ta Ta Ta Ta Ta Ta Ta N N N N N N N N N N N N N Ru Ru Ru Ru Ru Ru Ru Ru Ru Ru Ru Ru Ru Ru Ru Ru Ru Ru Ru Ru Ru Ru Ru Ru Ru Ru Ru Ru Ru Ru Ru Ru Ru Ru Ru Ru Ru Ru Ru Ru Ru Ru Ru Ru Ru Ru Ru Ru Ru Ru Ru Ru Ru Ru Ru Ru Ru Ru Ru Ru Ru Ru Ru Ru Ru Ru Ru Ru Ru Ru Ru Ru Ru Ru Ru Ru Ru Ru Ru Ru N N N N N N N N N N N N N Ta Ta Ta Ta Ta Ta Ta Ta Ta Ta Ta Ta Ta N N N N N N N N N N N N N Ta Ta Ta Ta Ta Ta Ta Ta Ta Ta Ta Ta Ta N N N N N N N N N N N N N C", "lowest_form_A": [[3.92, 3.11, 22.01], [2.55, 5.54, 21.94], [1.13, 7.89, 22.0], [-0.23, 10.15, 21.94], [-4.21, 3.13, 22.05], [-5.6, 5.44, 22.06], [-6.99, 7.84, 22.0], [-8.3, 10.2, 22.0], [-1.51, 3.24, 22.06], [-2.92, 5.52, 22.1], [-4.34, 7.84, 22.05], [-5.66, 10.25, 21.94], [1.16, 3.28, 22.01], [-0.2, 5.6, 22.05], [-1.64, 7.88, 22.06], [-3.02, 10.18, 22.01], [-6.67, 8.16, 19.03], [-4.58, 6.02, 19.01], [-3.72, 8.9, 19.03], [-2.51, 3.83, 19.01], [-1.65, 6.72, 19.01], [-0.82, 9.62, 19.02], [-5.82, 11.03, 19.02], [0.41, 4.53, 19.03], [1.24, 7.45, 19.03], [-8.73, 10.32, 19.03], [-2.92, 11.77, 19.06], [3.3, 5.28, 19.02], [5.38, 3.14, 19.03], [-4.97, 7.68, 20.16], [-2.92, 5.52, 20.11], [-2.04, 8.37, 20.16], [-0.89, 3.34, 20.16], [-0.02, 6.23, 20.16], [0.83, 9.14, 20.27], [-4.19, 10.52, 20.27], [2.05, 4.13, 20.27], [2.89, 6.96, 20.27], [-7.06, 9.83, 20.27], [-1.19, 11.28, 20.27], [-5.82, 4.86, 20.16], [-9.16, 12.03, 20.16], [7.92, 0.83, 1.75], [6.57, 3.17, 1.76], [5.2, 5.52, 1.75], [3.83, 7.86, 1.75], [-0.22, 0.83, 1.78], [-1.56, 3.18, 1.75], [-2.92, 5.52, 1.73], [-4.29, 7.85, 1.76], [2.49, 0.84, 1.8], [1.14, 3.19, 1.8], [-0.22, 5.55, 1.76], [-1.57, 7.87, 1.75], [5.21, 0.83, 1.78], [3.85, 3.17, 1.8], [2.49, 5.53, 1.78], [1.14, 7.88, 1.75], [3.85, 9.42, 3.91], [7.91, 2.4, 3.88], [6.55, 4.74, 3.86], [5.19, 7.07, 3.88], [-4.26, 9.42, 3.9], [-0.2, 2.4, 3.9], [-1.56, 4.74, 3.86], [-2.92, 7.09, 3.86], [-1.57, 9.43, 3.9], [2.49, 2.4, 3.92], [1.14, 4.74, 3.9], [-0.22, 7.09, 3.88], [1.15, 9.43, 3.91], [5.2, 2.4, 3.9], [3.84, 4.73, 3.9], [2.49, 7.08, 3.91], [2.5, 10.21, 6.03], [6.56, 3.18, 6.03], [5.2, 5.52, 6.03], [3.85, 7.86, 6.03], [-5.61, 10.21, 6.02], [-1.56, 3.18, 6.03], [-2.92, 5.52, 6.01], [-4.27, 7.86, 6.03], [-2.92, 10.2, 6.06], [1.14, 3.19, 6.06], [-0.22, 5.53, 6.03], [-1.57, 7.86, 6.03], [-0.22, 10.21, 6.02], [3.86, 3.18, 6.06], [2.49, 5.52, 6.02], [1.13, 7.86, 6.03], [3.89, 9.46, 8.16], [7.9, 2.41, 8.15], [6.55, 4.74, 8.13], [5.21, 7.08, 8.15], [-4.3, 9.42, 8.19], [-0.22, 2.38, 8.18], [-1.57, 4.74, 8.13], [-2.92, 7.08, 8.13], [-1.54, 9.43, 8.18], [2.49, 2.4, 8.17], [1.15, 4.77, 8.19], [-0.22, 7.08, 8.14], [1.09, 9.45, 8.16], [5.21, 2.37, 8.18], [3.83, 4.76, 8.18], [2.5, 7.03, 8.16], [2.54, 10.34, 10.44], [6.62, 3.16, 10.2], [5.2, 5.42, 10.21], [3.94, 7.76, 10.44], [-5.54, 10.3, 10.37], [-1.48, 3.24, 10.21], [-2.92, 5.52, 10.18], [-4.32, 7.82, 10.21], [-2.98, 10.21, 10.2], [1.18, 3.23, 10.2], [-0.23, 5.59, 10.2], [-1.65, 7.91, 10.21], [-0.33, 10.23, 10.37], [3.88, 3.12, 10.2], [2.53, 5.41, 10.37], [1.01, 7.83, 10.44], [-4.97, 7.7, 12.1], [-2.92, 5.52, 12.16], [-2.04, 8.37, 12.13], [-0.88, 3.34, 12.13], [-0.0, 6.22, 12.1], [0.8, 9.12, 12.05], [-4.18, 10.53, 12.02], [2.06, 4.11, 12.02], [2.93, 6.94, 12.05], [-7.06, 9.87, 12.05], [4.19, 1.92, 12.02], [5.0, 4.85, 12.13], [7.05, 2.65, 12.1], [-6.67, 8.17, 13.28], [-4.58, 6.02, 13.26], [-3.74, 8.9, 13.26], [-2.51, 3.83, 13.26], [-1.65, 6.72, 13.26], [-0.84, 9.62, 13.27], [-5.81, 11.04, 13.27], [0.42, 4.54, 13.26], [1.25, 7.45, 13.28], [2.08, 10.32, 13.28], [2.49, 2.4, 13.22], [3.31, 5.27, 13.28], [5.39, 3.12, 13.26], [-5.0, 7.69, 14.74], [-2.92, 5.52, 14.76], [-2.07, 8.41, 14.75], [-0.83, 3.34, 14.75], [0.0, 6.24, 14.74], [0.83, 9.13, 14.74], [-4.15, 10.56, 14.73], [2.07, 4.07, 14.74], [2.9, 6.96, 14.74], [-7.07, 9.84, 14.74], [-1.26, 11.3, 14.74], [4.98, 4.81, 14.75], [-3.75, 2.64, 14.74], [-6.66, 8.16, 16.15], [-4.58, 6.0, 16.14], [-3.74, 8.89, 16.14], [-2.5, 3.84, 16.14], [-1.66, 6.72, 16.14], [-0.83, 9.61, 16.15], [-5.82, 11.04, 16.15], [0.41, 4.55, 16.14], [1.25, 7.44, 16.15], [2.08, 10.33, 16.15], [2.49, 2.4, 16.15], [3.32, 5.28, 16.15], [5.4, 3.12, 16.14], [-5.0, 7.69, 17.54], [-2.92, 5.52, 17.52], [-2.07, 8.41, 17.54], [-0.83, 3.34, 17.54], [0.0, 6.24, 17.54], [0.83, 9.13, 17.56], [-4.15, 10.56, 17.56], [2.07, 4.07, 17.56], [2.9, 6.96, 17.56], [-7.07, 9.84, 17.56], [-1.26, 11.3, 17.56], [4.97, 4.81, 17.54], [-3.75, 2.64, 17.54], [2.49, 8.64, 9.44]], "top_of_the_easiest_route_A": [[3.92, 3.11, 22.01], [2.55, 5.54, 21.94], [1.13, 7.89, 22.0], [-0.23, 10.15, 21.94], [-4.21, 3.13, 22.05], [-5.6, 5.44, 22.06], [-6.99, 7.84, 22.0], [-8.3, 10.2, 22.0], [-1.51, 3.24, 22.06], [-2.92, 5.52, 22.1], [-4.34, 7.84, 22.05], [-5.66, 10.25, 21.94], [1.16, 3.28, 22.01], [-0.2, 5.6, 22.05], [-1.64, 7.88, 22.06], [-3.02, 10.18, 22.01], [-6.67, 8.16, 19.03], [-4.58, 6.02, 19.01], [-3.72, 8.9, 19.03], [-2.51, 3.83, 19.01], [-1.65, 6.72, 19.01], [-0.82, 9.62, 19.02], [-5.82, 11.03, 19.02], [0.41, 4.53, 19.03], [1.24, 7.45, 19.03], [-8.73, 10.32, 19.03], [-2.92, 11.77, 19.06], [3.3, 5.28, 19.02], [5.38, 3.14, 19.03], [-4.97, 7.68, 20.16], [-2.92, 5.52, 20.11], [-2.04, 8.37, 20.16], [-0.89, 3.34, 20.16], [-0.02, 6.23, 20.16], [0.83, 9.14, 20.27], [-4.19, 10.52, 20.27], [2.05, 4.13, 20.27], [2.89, 6.96, 20.27], [-7.06, 9.83, 20.27], [-1.19, 11.28, 20.27], [-5.82, 4.86, 20.16], [-9.16, 12.03, 20.16], [7.91, 0.82, 1.75], [6.57, 3.16, 1.75], [5.2, 5.51, 1.75], [3.83, 7.85, 1.75], [-0.22, 0.82, 1.78], [-1.56, 3.18, 1.74], [-2.92, 5.52, 1.73], [-4.29, 7.85, 1.75], [2.48, 0.83, 1.79], [1.14, 3.18, 1.79], [-0.22, 5.54, 1.75], [-1.57, 7.86, 1.75], [5.21, 0.83, 1.78], [3.85, 3.17, 1.79], [2.49, 5.53, 1.78], [1.14, 7.87, 1.75], [3.84, 9.4, 3.9], [7.91, 2.38, 3.87], [6.55, 4.72, 3.85], [5.18, 7.08, 3.87], [-4.27, 9.41, 3.9], [-0.22, 2.38, 3.89], [-1.57, 4.73, 3.85], [-2.93, 7.08, 3.85], [-1.57, 9.42, 3.89], [2.48, 2.38, 3.9], [1.13, 4.73, 3.89], [-0.22, 7.09, 3.87], [1.14, 9.41, 3.9], [5.2, 2.38, 3.89], [3.84, 4.72, 3.89], [2.48, 7.07, 3.9], [2.49, 10.18, 6.04], [6.56, 3.16, 6.02], [5.22, 5.54, 5.97], [3.83, 7.84, 6.05], [-5.64, 10.18, 6.05], [-1.58, 3.16, 6.03], [-2.93, 5.51, 6.0], [-4.29, 7.85, 6.04], [-2.93, 10.19, 6.05], [1.12, 3.14, 6.02], [-0.26, 5.54, 5.98], [-1.58, 7.86, 6.03], [-0.2, 10.18, 6.05], [3.85, 3.12, 6.0], [2.49, 5.51, 6.01], [1.14, 7.84, 6.05], [3.83, 9.4, 8.2], [7.9, 2.37, 8.15], [6.55, 4.74, 8.13], [5.17, 7.06, 8.17], [-4.3, 9.41, 8.19], [-0.23, 2.37, 8.18], [-1.6, 4.74, 8.13], [-2.94, 7.07, 8.14], [-1.57, 9.43, 8.18], [2.48, 2.38, 8.16], [1.02, 4.69, 8.04], [-0.24, 7.08, 8.13], [1.14, 9.4, 8.19], [5.22, 2.35, 8.16], [3.97, 4.65, 8.03], [2.47, 7.02, 8.22], [2.53, 10.24, 10.29], [6.62, 3.14, 10.21], [5.18, 5.42, 10.23], [3.83, 7.83, 10.3], [-5.6, 10.27, 10.35], [-1.5, 3.24, 10.22], [-2.96, 5.52, 10.19], [-4.37, 7.82, 10.22], [-3.02, 10.23, 10.22], [1.2, 3.28, 10.2], [-0.28, 5.64, 10.2], [-1.68, 7.91, 10.21], [-0.28, 10.23, 10.34], [3.89, 3.07, 10.21], [2.27, 5.69, 10.85], [1.01, 7.92, 10.27], [-4.94, 7.72, 12.13], [-2.92, 5.54, 12.17], [-2.05, 8.38, 12.12], [-0.87, 3.38, 12.12], [-0.07, 6.2, 12.13], [0.81, 9.15, 11.98], [-4.17, 10.55, 12.03], [2.05, 4.08, 12.11], [3.01, 7.04, 12.13], [-7.05, 9.88, 11.99], [4.19, 1.95, 12.02], [5.01, 4.86, 12.15], [7.04, 2.69, 12.11], [-6.63, 8.21, 13.28], [-4.58, 6.04, 13.28], [-3.72, 8.92, 13.27], [-2.51, 3.84, 13.26], [-1.66, 6.74, 13.28], [-0.82, 9.63, 13.26], [-5.82, 11.06, 13.26], [0.42, 4.57, 13.3], [1.26, 7.46, 13.25], [2.08, 10.34, 13.24], [2.5, 2.4, 13.25], [3.33, 5.29, 13.33], [5.39, 3.14, 13.27], [-4.99, 7.71, 14.76], [-2.92, 5.53, 14.76], [-2.06, 8.43, 14.75], [-0.83, 3.36, 14.75], [0.01, 6.26, 14.75], [0.84, 9.14, 14.71], [-4.15, 10.58, 14.74], [2.08, 4.08, 14.77], [2.91, 6.98, 14.76], [-7.07, 9.86, 14.72], [-1.25, 11.3, 14.74], [4.98, 4.82, 14.76], [-3.75, 2.64, 14.74], [-6.66, 8.18, 16.15], [-4.58, 6.02, 16.15], [-3.74, 8.9, 16.15], [-2.5, 3.84, 16.14], [-1.66, 6.73, 16.14], [-0.83, 9.62, 16.14], [-5.82, 11.05, 16.14], [0.42, 4.56, 16.16], [1.25, 7.46, 16.15], [2.08, 10.33, 16.14], [2.5, 2.41, 16.16], [3.32, 5.29, 16.17], [5.4, 3.13, 16.15], [-4.99, 7.7, 17.55], [-2.91, 5.53, 17.52], [-2.07, 8.42, 17.54], [-0.83, 3.35, 17.54], [0.0, 6.25, 17.54], [0.84, 9.14, 17.56], [-4.15, 10.57, 17.57], [2.07, 4.07, 17.57], [2.9, 6.97, 17.57], [-7.07, 9.85, 17.56], [-1.25, 11.3, 17.56], [4.98, 4.81, 17.54], [-3.75, 2.64, 17.54], [2.55, 4.89, 9.22]]}, "run_times": ["search for forms and paths on the learned potential PET-MAD, 13 runs (96 to 188 atoms): 2 to 1,069 s each on 8 vCPUs (AMD EPYC, Intel Xeon).", "search for forms and paths on the learned potential PET-MAD (188 atoms): 3,027 s on 16 vCPUs (AMD EPYC).", "r²SCAN relaxations of forms, paths and saddles in the DFT code, 20 runs (187 to 188 atoms): 47 to 3,543 s each on 16 vCPUs (AMD EPYC, AMD EPYC 9755, Intel Xeon, Intel Xeon 6975P-C, Intel Xeon Platinum 8259CL, Intel Xeon Platinum 8488C).", "r²SCAN single point, with a search for lower electronic states, in the DFT code, 12 runs (187 to 188 atoms): 83 to 147 s each on one H100.", "PBEsol stresses of the perfect crystal, for its lattice, in the DFT code (2 atoms): 13 s on 16 vCPUs (AMD EPYC).", "PBEsol single point, with a search for lower electronic states, in the DFT code, 3 runs (187 to 188 atoms): 44 to 79 s each on one H100.", "RPBE stresses of the perfect crystal, for its lattice, in the DFT code (2 atoms): 13 s on 16 vCPUs (AMD EPYC).", "RPBE single point, with a search for lower electronic states, in the DFT code, 3 runs (187 to 188 atoms): 48 to 87 s each on one H100.", "r²SCAN single point, with a search for lower electronic states, in the DFT code (187 atoms): 135 s on one H200.", "PBEsol single point, with a search for lower electronic states, in the DFT code (187 atoms): 78 s on one H200.", "RPBE single point, with a search for lower electronic states, in the DFT code (187 atoms): 97 s on one H200.", "r²SCAN relaxations of forms, paths and saddles in the DFT code, 3 runs (96 to 97 atoms): 248 to 505 s each on 8 vCPUs (AMD EPYC, Intel Xeon).", "r²SCAN single point, with a search for lower electronic states, in the DFT code, 4 runs (96 to 97 atoms): 584 to 2,350 s each on 8 vCPUs (AMD EPYC, Intel Xeon).", "PBEsol single point, with a search for lower electronic states, in the DFT code, 4 runs (96 to 97 atoms): 355 to 608 s each on 8 vCPUs (AMD EPYC).", "RPBE single point, with a search for lower electronic states, in the DFT code, 4 runs (96 to 97 atoms): 338 to 861 s each on 8 vCPUs (AMD EPYC, Intel Xeon)."]}